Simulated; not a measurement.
{"material": "P6₃mc GaN(11-20) on R-3m CaCN₂(01-12)", "family": "junctions of semiconductors and insulators", "design": {"substrate": "CaCN2", "film": "GaN", "fit": 1}, "method": "One abrupt interface between two stoichiometric slabs in vacuum, at 0 K, with the film strained to the substrate. Indices are on the axes of each space group's standard setting. Each crystal was relaxed beforehand in r²SCAN+rVV10 in VASP. The learned potential PET-MAD ranked its faces and endings, and with D3 chose the arrangement, and but for magnetic metals and some other magnets set the film's thinning and inner displacements and each slab's far face, which DFT holds as they are. r²SCAN+rVV10 in our DFT code (PAW, 480 eV, dipole correction) relaxed up to 6 Å on each side of the interface, and the same atoms of each slab alone, for up to three pairs of endings. The values are those of the pair with the highest work of separation less the cost of its two cuts, which is the potential's less what the bare slabs gain in DFT. Band edges are those of the unstrained bulk crystals in HSE06, plus any spin–orbit shift from r²SCAN in VASP, lined up by the atoms' potentials in each slab's middle, and followed to the interface along any field there.", "check_against_measurements": {"summary": "The valence offsets were compared with published measurements on 103 pairs, whatever face was measured, and the conduction offsets on 40, many of them derived from measured gaps. They were 0.91 and 0.93 eV off (root mean square). Half of the valence offsets were within 0.38 eV, but 19 missed by over 1 eV, and the worst by 3.9 eV. Sorted afterwards, those with a face that is said to be made neutral by a partly filled plane, or with a warning of a field, did no better than predicting no change, and those with a gap of over 6 eV were about 1.2 eV off. The work and the dipole are unchecked. About a fifth of the library was added after this comparison: most of its magnets, ordered alloys and semimetals, every crystal of over 24 atoms, and those with Pr, Nd or a noble gas.", "properties": {"valence offset": {"bar": "missed, with a mean error in a change of 0.92 eV, against a bar of 0.35 and 1.76 for predicting no change", "least_change_taken_as_resolved": "0.95 eV"}, "conduction offset": {"bar": "missed, with a mean error in a change of 0.70 eV, against a bar of 0.35 and 1.42 for predicting no change", "least_change_taken_as_resolved": "0.95 eV"}}}, "known_limit": "Our DFT code often warns that a k-mesh, which is shifted off Γ, lacks the crystal's symmetry. For 107 bulk crystals with that warning, the HSE06 gaps were within 0.1 eV of VASP's. Its effect on the slabs is untested.", "warnings": ["Nothing tests how far the two crystals would react in time, or whether this interface could be grown. Other faces, endings or oxygen contents can give very different values."], "substrate": {"formula": "CaCN2", "space_group": "R-3m", "lattice_lengths_A": [3.667, 3.667, 14.834], "face": "(01-12)", "cells_in_the_ending": 1, "outer_planes_before_relaxing": "N, CaC at 0.5 Å, N at 1.0 Å, N at 2.9 Å", "on_the_relaxed_bare_face": "each element's outermost atom lies at a depth of 0.0 Å for N, 0.4 Å for C and 0.4 Å for Ca", "hse06_gap_eV": 4.85, "r2scan_rvv10_gap_without_spin_orbit_coupling_eV": 3.92, "spin_orbit_coupling_included": false, "bare_ionisation_energy_eV": 5.4, "bare_electron_affinity_eV": 0.55}, "film": {"formula": "GaN", "space_group": "P6_3mc", "lattice_lengths_A": [3.182, 3.182, 5.183], "face": "(11-20)", "cells_in_the_ending": 1, "outer_planes_before_relaxing": "Ga₂N₂, Ga₂N₂ at 1.6 Å", "on_the_relaxed_bare_face": "each element's outermost atom lies at a depth of 0.0 Å for N and 0.2 Å for Ga", "note": "The lattice lengths are the unstrained crystal's, and the bare levels the strained film's.", "hse06_gap_eV": 3.2, "r2scan_rvv10_gap_without_spin_orbit_coupling_eV": 2.32, "spin_orbit_coupling_included": true, "bare_ionisation_energy_eV": 6.67, "bare_electron_affinity_eV": 3.47}, "fit": "2 cells of GaN(11-20) on 3 of CaCN₂(01-12), with [0001] along [01-1-1], in 59.2 Å² and 180 atoms; the film is strained by +3.8% and −0.2% in the plane and −0.7% along its normal", "values": {"valence_offset_eV": -0.22, "conduction_offset_eV": -1.87, "work_of_separation_J_per_m2": 0.8, "shortest_distance_across_A": 2.07, "interface_dipole_eV": 1.05, "alignment": "staggered (type II), with the lower conduction edge in GaN and the higher valence edge in CaCN₂"}, "standard_errors": {}, "definitions": {"valence_offset_eV": "The film's valence edge less the substrate's.", "conduction_offset_eV": "The film's conduction edge less the substrate's.", "work_of_separation_J_per_m2": "The energy to part the interface into two relaxed slabs, with the film still strained.", "shortest_distance_across_A": "The shortest distance between an atom of the substrate and one of the film.", "interface_dipole_eV": "How far joining raises the film's levels against the substrate's, from where a common vacuum level puts them."}, "search": ["the learned potential PET-MAD, with D3's dispersion, relaxed 32 placings, and has a work of separation of 0.78 J/m² for this one", "CaCN₂ ends, before relaxing and in one cell of its face, in N, CaC at 0.5 Å, N at 1.0 Å, N at 2.9 Å", "GaN ends, before relaxing and in one cell of its face, in Ga₂N₂, Ga₂N₂ at 1.6 Å"], "other_endings": [], "bonding": "shortest distance across 2.07 Å (Ga–N, the film's atom first); contacts within 1.17 times their covalent radii and 0.7 Å of both atoms' shortest: Ga–N 3.4 per nm² at 2.07–2.10 Å, N–Ca 3.4 per nm² at 2.55–2.76 Å, Ga–Ca 3.4 per nm² at 3.08–3.09 Å", "structure": {"cell_A": [[0.0, 5.379, 0.0], [-11.001, 0.0, 0.0], [0.0, 0.0, 51.2]], "symbols": "N Ca C N N Ca C N N Ca C N N Ca C N N Ca C N N Ca C N N Ca C N N Ca C N N Ca C N N Ca C N N Ca C N N Ca C N N Ca C N N Ca C N N Ca C N N Ca C N N Ca C N N Ca C N N Ca C N N Ca C N N Ca C N Ga Ga N N Ga Ga N N Ga Ga N N Ga Ga N N Ga Ga N N Ga Ga N N Ga Ga N N Ga Ga N N Ga Ga N N Ga Ga N N Ga Ga N N Ga Ga N N Ga Ga N N Ga Ga N N Ga Ga N N Ga Ga N N Ga Ga N N Ga Ga N N Ga Ga N N Ga Ga N N Ga Ga N N Ga Ga N N Ga Ga N N Ga Ga N N", "substrate_atoms": 84, "positions_from_the_learned_potential_A": [[-5.5, 1.68, 6.75], [-7.33, 3.15, 7.19], [-5.5, 0.52, 7.11], [-5.5, 4.72, 7.5], [-7.33, 2.97, 9.59], [-5.5, 4.52, 10.01], [-7.33, 1.83, 10.05], [-3.67, 0.7, 10.51], [-5.5, 4.2, 12.47], [-7.33, 0.38, 12.96], [-5.5, 3.07, 12.96], [-5.5, 1.94, 13.44], [-7.33, 0.07, 15.39], [-5.5, 1.63, 15.87], [-7.33, 4.32, 15.87], [-3.67, 3.19, 16.36], [-5.5, 1.32, 18.31], [-7.33, 2.88, 18.79], [-5.5, 0.19, 18.79], [-5.5, 4.44, 19.28], [-7.34, 2.59, 21.22], [-5.52, 4.12, 21.74], [-7.31, 1.49, 21.76], [-3.77, 0.26, 22.18], [-5.65, 3.85, 24.32], [-7.29, 0.35, 24.71], [-5.33, 2.81, 24.87], [-5.03, 1.73, 25.4], [-1.83, 1.68, 6.75], [-3.66, 3.15, 7.19], [-1.83, 0.52, 7.11], [-1.83, 4.72, 7.5], [-3.67, 2.97, 9.59], [-1.83, 4.52, 10.01], [-3.67, 1.83, 10.05], [-11.0, 0.7, 10.51], [-1.83, 4.2, 12.47], [-3.67, 0.38, 12.96], [-1.83, 3.07, 12.96], [-1.83, 1.94, 13.44], [-3.67, 0.07, 15.39], [-1.83, 1.63, 15.87], [-3.67, 4.32, 15.87], [-0.0, 3.19, 16.36], [-1.83, 1.32, 18.31], [-3.67, 2.88, 18.79], [-1.83, 0.19, 18.79], [-1.83, 4.44, 19.28], [-3.69, 2.54, 21.29], [-1.83, 4.15, 21.74], [-3.72, 1.4, 21.74], [-10.93, 0.3, 22.11], [-1.76, 3.93, 24.27], [-3.59, 5.33, 24.65], [-1.81, 2.69, 24.26], [-1.86, 1.49, 24.19], [-9.17, 1.68, 6.75], [-11.0, 3.15, 7.19], [-9.16, 0.52, 7.11], [-9.16, 4.72, 7.5], [-0.0, 2.97, 9.59], [-9.17, 4.52, 10.01], [-11.0, 1.83, 10.05], [-7.33, 0.7, 10.51], [-9.17, 4.2, 12.47], [0.0, 0.38, 12.96], [-9.17, 3.07, 12.96], [-9.17, 1.94, 13.44], [-11.0, 0.07, 15.39], [-9.17, 1.63, 15.87], [0.0, 4.32, 15.87], [-7.33, 3.19, 16.36], [-9.17, 1.32, 18.31], [0.0, 2.88, 18.79], [-9.17, 0.19, 18.79], [-9.17, 4.44, 19.28], [-10.98, 2.6, 21.26], [-9.14, 4.18, 21.67], [-10.96, 1.45, 21.69], [-7.28, 0.4, 22.31], [-9.07, 3.95, 24.11], [-0.04, 0.09, 24.54], [-9.27, 2.87, 24.6], [-9.44, 1.75, 25.12], [-10.52, 4.72, 44.24], [-6.45, 2.03, 44.24], [-10.33, 1.16, 44.45], [-6.64, 3.85, 44.45], [-7.59, 4.58, 42.94], [-9.38, 1.89, 42.94], [-7.57, 1.2, 42.91], [-9.4, 3.89, 42.91], [-10.33, 4.59, 41.3], [-6.64, 1.9, 41.29], [-10.31, 1.21, 41.32], [-6.66, 3.9, 41.32], [-7.57, 4.58, 39.74], [-9.4, 1.89, 39.74], [-7.57, 1.2, 39.74], [-9.4, 3.89, 39.74], [-10.32, 4.58, 38.16], [-6.65, 1.89, 38.16], [-10.32, 1.2, 38.16], [-6.65, 3.89, 38.16], [-7.57, 4.58, 36.58], [-9.4, 1.89, 36.58], [-7.57, 1.2, 36.58], [-9.4, 3.89, 36.58], [-10.32, 4.58, 35.0], [-6.65, 1.89, 35.0], [-10.32, 1.2, 35.0], [-6.65, 3.89, 35.0], [-7.57, 4.58, 33.42], [-9.4, 1.89, 33.42], [-7.57, 1.2, 33.42], [-9.4, 3.89, 33.42], [-10.32, 4.59, 31.85], [-6.65, 1.88, 31.85], [-10.32, 1.2, 31.83], [-6.63, 3.88, 31.87], [-7.57, 4.57, 30.34], [-9.41, 1.89, 30.24], [-7.58, 1.19, 30.28], [-9.4, 3.89, 30.29], [-10.35, 4.59, 28.69], [-6.63, 1.85, 28.67], [-10.34, 1.2, 28.62], [-6.61, 3.84, 28.76], [-7.79, 4.66, 27.54], [-9.27, 1.97, 27.14], [-7.56, 1.09, 27.17], [-9.4, 3.86, 27.19], [-5.02, 4.72, 44.24], [-0.95, 2.03, 44.24], [-4.83, 1.16, 44.45], [-1.14, 3.85, 44.45], [-2.09, 4.58, 42.94], [-3.88, 1.89, 42.94], [-2.07, 1.2, 42.91], [-3.9, 3.89, 42.91], [-4.82, 4.59, 41.3], [-1.14, 1.9, 41.29], [-4.81, 1.21, 41.32], [-1.16, 3.9, 41.32], [-2.07, 4.58, 39.74], [-3.9, 1.89, 39.74], [-2.07, 1.2, 39.74], [-3.9, 3.89, 39.74], [-4.82, 4.58, 38.16], [-1.15, 1.89, 38.16], [-4.82, 1.2, 38.16], [-1.15, 3.89, 38.16], [-2.07, 4.58, 36.58], [-3.9, 1.89, 36.58], [-2.07, 1.2, 36.58], [-3.9, 3.89, 36.58], [-4.82, 4.58, 35.0], [-1.15, 1.89, 35.0], [-4.82, 1.2, 35.0], [-1.15, 3.89, 35.0], [-2.07, 4.58, 33.42], [-3.9, 1.89, 33.42], [-2.07, 1.2, 33.42], [-3.9, 3.89, 33.42], [-4.81, 4.58, 31.84], [-1.15, 1.89, 31.84], [-4.82, 1.2, 31.84], [-1.14, 3.88, 31.86], [-2.08, 4.59, 30.31], [-3.89, 1.9, 30.25], [-2.06, 1.2, 30.27], [-3.9, 3.9, 30.26], [-4.82, 4.6, 28.65], [-1.17, 1.88, 28.62], [-4.82, 1.22, 28.66], [-1.14, 3.87, 28.72], [-2.25, 4.71, 27.43], [-3.89, 2.02, 27.11], [-2.16, 1.16, 27.14], [-3.89, 3.93, 27.1]], "relaxed_positions_A": [[-5.5, 1.68, 6.75], [-7.33, 3.15, 7.19], [-5.5, 0.52, 7.11], [-5.5, 4.72, 7.5], [-7.33, 2.97, 9.59], [-5.5, 4.52, 10.01], [-7.33, 1.83, 10.05], [-3.67, 0.7, 10.51], [-5.5, 4.2, 12.47], [-7.33, 0.38, 12.96], [-5.5, 3.07, 12.96], [-5.5, 1.94, 13.44], [-7.33, 0.07, 15.39], [-5.5, 1.63, 15.87], [-7.33, 4.32, 15.87], [-3.67, 3.19, 16.36], [-5.5, 1.32, 18.31], [-7.33, 2.88, 18.79], [-5.5, 0.19, 18.79], [-5.5, 4.44, 19.28], [-7.34, 2.6, 21.2], [-5.51, 4.11, 21.73], [-7.3, 1.49, 21.71], [-3.76, 0.25, 22.16], [-5.65, 3.87, 24.26], [-7.27, 0.43, 24.66], [-5.34, 2.81, 24.79], [-5.04, 1.73, 25.32], [-1.83, 1.68, 6.75], [-3.66, 3.15, 7.19], [-1.83, 0.52, 7.11], [-1.83, 4.72, 7.5], [-3.67, 2.97, 9.59], [-1.83, 4.52, 10.01], [-3.67, 1.83, 10.05], [-11.0, 0.7, 10.51], [-1.83, 4.2, 12.47], [-3.67, 0.38, 12.96], [-1.83, 3.07, 12.96], [-1.83, 1.94, 13.44], [-3.67, 0.07, 15.39], [-1.83, 1.63, 15.87], [-3.67, 4.32, 15.87], [0.0, 3.19, 16.36], [-1.83, 1.32, 18.31], [-3.67, 2.88, 18.79], [-1.83, 0.19, 18.79], [-1.83, 4.44, 19.28], [-3.67, 2.54, 21.27], [-1.82, 4.15, 21.74], [-3.71, 1.4, 21.72], [-10.93, 0.3, 22.1], [-1.74, 3.92, 24.28], [-3.59, 5.31, 24.65], [-1.79, 2.67, 24.23], [-1.85, 1.48, 24.14], [-9.17, 1.68, 6.75], [-11.0, 3.15, 7.19], [-9.16, 0.52, 7.11], [-9.16, 4.72, 7.5], [-0.0, 2.97, 9.59], [-9.17, 4.52, 10.01], [-11.0, 1.83, 10.05], [-7.33, 0.7, 10.51], [-9.17, 4.2, 12.47], [0.0, 0.38, 12.96], [-9.17, 3.07, 12.96], [-9.17, 1.94, 13.44], [-11.0, 0.07, 15.39], [-9.17, 1.63, 15.87], [0.0, 4.32, 15.87], [-7.33, 3.19, 16.36], [-9.17, 1.32, 18.31], [0.0, 2.88, 18.79], [-9.17, 0.19, 18.79], [-9.17, 4.44, 19.28], [-10.97, 2.6, 21.25], [-9.14, 4.19, 21.67], [-10.95, 1.45, 21.67], [-7.27, 0.39, 22.24], [-9.04, 4.0, 24.08], [-0.02, 0.08, 24.58], [-9.25, 2.9, 24.53], [-9.43, 1.77, 25.02], [-10.53, 4.72, 44.18], [-6.46, 2.03, 44.18], [-10.34, 1.16, 44.39], [-6.65, 3.85, 44.39], [-7.6, 4.58, 42.89], [-9.39, 1.89, 42.89], [-7.58, 1.2, 42.85], [-9.41, 3.89, 42.85], [-10.34, 4.59, 41.24], [-6.65, 1.9, 41.24], [-10.32, 1.21, 41.27], [-6.67, 3.9, 41.27], [-7.58, 4.58, 39.69], [-9.41, 1.89, 39.68], [-7.58, 1.2, 39.68], [-9.41, 3.89, 39.69], [-10.33, 4.58, 38.11], [-6.66, 1.89, 38.1], [-10.33, 1.2, 38.1], [-6.66, 3.89, 38.11], [-7.58, 4.58, 36.52], [-9.41, 1.89, 36.52], [-7.58, 1.2, 36.52], [-9.41, 3.89, 36.52], [-10.33, 4.58, 34.94], [-6.66, 1.89, 34.94], [-10.33, 1.2, 34.94], [-6.66, 3.89, 34.94], [-7.58, 4.58, 33.36], [-9.41, 1.89, 33.36], [-7.58, 1.2, 33.36], [-9.41, 3.89, 33.36], [-10.33, 4.58, 31.79], [-6.66, 1.88, 31.79], [-10.33, 1.2, 31.77], [-6.65, 3.88, 31.81], [-7.58, 4.57, 30.28], [-9.42, 1.89, 30.18], [-7.59, 1.19, 30.21], [-9.42, 3.89, 30.23], [-10.36, 4.59, 28.63], [-6.64, 1.86, 28.6], [-10.35, 1.2, 28.55], [-6.63, 3.85, 28.68], [-7.81, 4.68, 27.48], [-9.28, 1.99, 27.08], [-7.57, 1.1, 27.1], [-9.43, 3.88, 27.12], [-5.03, 4.72, 44.18], [-0.96, 2.03, 44.18], [-4.84, 1.16, 44.39], [-1.15, 3.85, 44.39], [-2.1, 4.58, 42.89], [-3.89, 1.89, 42.89], [-2.08, 1.2, 42.85], [-3.91, 3.89, 42.85], [-4.84, 4.59, 41.24], [-1.15, 1.9, 41.24], [-4.82, 1.21, 41.27], [-1.17, 3.9, 41.27], [-2.08, 4.58, 39.69], [-3.91, 1.89, 39.68], [-2.08, 1.2, 39.68], [-3.91, 3.89, 39.69], [-4.83, 4.58, 38.11], [-1.16, 1.89, 38.1], [-4.83, 1.2, 38.1], [-1.16, 3.89, 38.11], [-2.08, 4.58, 36.52], [-3.91, 1.89, 36.52], [-2.08, 1.2, 36.52], [-3.91, 3.89, 36.52], [-4.83, 4.58, 34.94], [-1.16, 1.89, 34.94], [-4.83, 1.2, 34.94], [-1.16, 3.89, 34.94], [-2.08, 4.58, 33.36], [-3.91, 1.89, 33.36], [-2.08, 1.2, 33.36], [-3.91, 3.89, 33.36], [-4.82, 4.58, 31.78], [-1.16, 1.89, 31.78], [-4.83, 1.2, 31.78], [-1.16, 3.89, 31.8], [-2.09, 4.59, 30.26], [-3.91, 1.9, 30.19], [-2.07, 1.2, 30.21], [-3.92, 3.9, 30.2], [-4.83, 4.61, 28.58], [-1.18, 1.88, 28.56], [-4.83, 1.22, 28.6], [-1.16, 3.87, 28.66], [-2.26, 4.7, 27.37], [-3.9, 2.03, 27.06], [-2.17, 1.15, 27.07], [-3.9, 3.94, 27.02]], "largest_force_eV_per_A": 0.074}, "run_times": ["structure search with the learned potential PET-MAD and D3 (180 atoms): 761 s on 16 vCPUs (AMD EPYC).", "r²SCAN+rVV10 potentials and edges of a bulk crystal in our DFT code, 2 runs (4 atoms): 5 to 6 s each on 16 vCPUs (AMD EPYC, Intel Xeon).", "HSE06 band edges of a bulk crystal in our DFT code, 2 runs (4 atoms): 8 to 9 s each on 16 vCPUs (Intel Xeon).", "r²SCAN+rVV10 relaxation of a slab in our DFT code, 3 runs (84 to 180 atoms): 70 to 677 s each on 16 vCPUs (AMD EPYC).", "r²SCAN+rVV10 single point of a slab in our DFT code, 3 runs (84 to 180 atoms): 30 to 155 s each on 16 vCPUs (AMD EPYC)."]}